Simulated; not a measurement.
{"formula": "CaRuF5", "space_group": "P2_1/c", "property": "effective masses", "method": {"name": "r²SCAN without spin–orbit coupling or phonons, as the bare bands' conductivity masses, averaged over each edge's carriers at 300 K", "program": "The DFT code and BoltzTraP2 26.3.1"}, "notes": ["A carrier's mass is the harmonic mean over directions.", "The distance to the next band is the least at one k-point, among the states within 0.1 eV of the edge.", "The moments are held in their order, which a real crystal may have lost at 300 K. Another order, even of nearly the same energy, can halve or double a heavy mass.", "Values are capped at 50 mₑ. A heavier mass is only rough, and the interpolation's noise can make it far too light.", "Coordinates of k are in the reciprocal axes of the conventional cell.", "The remaining notes are on the crystal's structure and ground state.", "r²SCAN can choose the wrong magnetic order, or give one to a crystal that really has none."], "caution": "Some of these results are doubtful; see the notes after them.", "structure": {"cell": {"a": 5.458, "b": 10.388, "c": 7.608, "beta": 109.69}, "sites": [["Ca", "4e", 0.0371, 0.0204, 0.2573], ["Ru", "4e", 0.388, 0.2467, 0.6017], ["F", "4e", 0.0913, 0.1211, 0.5558], ["F", "4e", 0.1398, 0.1091, -0.0015], ["F", "4e", 0.3169, 0.6389, 0.3593], ["F", "4e", 0.3744, 0.1781, 0.3475], ["F", "4e", 0.3818, 0.6027, 0.7937]], "relaxed_in": "r²SCAN", "starting_structure": "a guess, made by putting other elements into another crystal's structure, and relaxing or resizing it with learned potentials"}, "values": {"electron_mass_mₑ": "over 50", "electron_masses_by_direction_mₑ": {"along b": "over 50", "at 2° from a": "over 50", "at 2° from the normal to the ab plane": "over 50"}, "electron_density_of_states_mass_mₑ": 34, "effective_density_of_conduction_states_at_300_K_per_cm3": 5e+21, "conduction_bottom_at": "Γ", "distance_to_the_next_conduction_band_of_its_spin_eV": 0.0, "hole_mass_mₑ": 8.3, "hole_masses_by_direction_mₑ": {"along c": 2.9, "along b": "over 50", "normal to the bc plane": "over 50"}, "hole_density_of_states_mass_mₑ": 16, "effective_density_of_valence_states_at_300_K_per_cm3": 1.6e+21, "valence_top_at": "zone-boundary point k = (0.5, 0, 0)", "distance_to_the_next_valence_band_of_its_spin_eV": 0.0}, "ground_state": {"method": "r²SCAN", "program": "dft", "energy_above_hull_meV_per_atom": 38, "magnetic_order": "antiferromagnetic", "kind_of_order_is_decided_in_this_method": false}, "notes_on_the_results": {"notes": ["The conduction band comes within 0.02 eV of its bottom at a point near k = (0.2, 0, 0) too.", "Electrons, whose edge lies at Γ: 110 mₑ along b, 590 at 2° from a and 7000 at 2° from the normal to the ab plane, with a harmonic mean of 260. Their band comes within 0.02 eV of that edge at a point near k = (0.2, 0, 0), where the gap counts as direct. Their density-of-states mass, with all bands and valleys, is 34.1 mₑ. At the edge's own wavevector, the next band of its spin lies 0.03 eV higher. Among the states within 0.1 eV of the edge, that vertical distance falls to zero.", "The valence band comes within 0.02 eV of its top at a point near k = (0.2, 0, 0) too.", "Holes, whose edge lies at the zone-boundary point k = (0.5, 0, 0): 2.89 mₑ along c, 92 along b and 340 normal to the bc plane, with a harmonic mean of 8.34. Their band comes within 0.02 eV of that edge at a point near k = (0.2, 0, 0), where the gap counts as direct. Their density-of-states mass, with all bands and valleys, is 16.1 mₑ. At the edge's own wavevector, the next band of its spin lies 0.03 eV lower. Among the states within 0.1 eV of the edge, that vertical distance falls to zero.", "HSE06 puts the conduction bottom at zone-boundary point k = (0.5, 0, 0), so the electrons' masses may differ from these.", "The gap of these bands, 0.97 eV, is well under HSE06's, 2.84, so their edges may be other states than the real ones, or have other shapes.", "A check of the slopes at some points suggests that the interpolation makes the electrons about 7% too light.", "The remaining notes are on the crystal's structure and ground state.", "The magnetic order is undecided, since the lowest states are too close to rank with confidence.", "The gap depends on the order: in r²SCAN and on the same k-points, another state, with a net moment of 0.5 μB per formula unit, has a gap that is 0.13 eV narrower.", "Without a U, the gap in r²SCAN of a compound with moments on an open d shell can be several times too narrow.", "The ground state leaves out spin–orbit coupling, which is strong on Ru, and can change or remove the moments, and with them the order and any gap."], "on_the_method": {"known_error": "We have no test on magnets or on bands as narrow as its electrons' and holes', whose masses depend strongly on the functional, and whose real carriers often hop as small polarons."}}, "run_times": {"this_property": ["r²SCAN single point with band energies, 5 runs (28 atoms, 90 k-points, spin-polarised): from 55 s (bands at 1 k-point) to 5.0 min (bands at 320 k-points) on 16 vCPUs (AMD EPYC), summing to 16 min.", "BoltzTraP2, band interpolation and Boltzmann transport (28 atoms, 12 bands, 303 irreducible k-points): 4 s on 4 vCPUs (Intel Xeon).", "Together these used 4.2 vCPU-hours."]}}